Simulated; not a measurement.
{"series": "Selective deposition: MoCl₅ [molybdenum pentachloride] on a layer of IiPr [1,3-diisopropylimidazol-2-ylidene] on each surface", "what_changes": "the surface", "about": "These values are gathered from the members' own records, and the series may have further members that aren't given here. A pair of members is compared in the methods that have both. The methods disagree on it if two put it in opposite orders, each by more than any stated margin, and it's otherwise too close to tell if one is within that margin. Signs are counted likewise. A percentage is null where the mean size is within the margin. Agreement between methods doesn't show that they're right.", "quantities": [{"quantity": "the whole precursor's adsorption energy on the full layer, in eV", "methods_and_checks": ["Plane-wave PAW DFT on slabs in the DFT code. Learned potentials proposed the structures, r²SCAN+rVV10 converged them, and any other method is a single point on those. Energies have no zero-point terms. Each member has the fastest of its searched reactions, by transition-state theory at 250 °C and 10 Pa, so the sort can change along the series. A product can fall back until its by-product leaves, or until a further step uses it up, which is assumed to take a second. An H atom that splits off an arriving molecule on a metal is assumed not to return. The layer is one packing in a small periodic cell, on an ideal slab, and a missing molecule repeats in every cell. A real layer has a range of gaps, and boundaries and dirt, and can spread aside to make room. A co-reactant can also change it, as by hydrolysing a silane's remaining ligands. So these numbers don't say whether a real film grows. No barrier in a layer has been checked against a measurement. Forty cases on layers were searched again, from another seed and with twice the effort. In r²SCAN+rVV10, 76 bound states moved by 0.06 eV on average (5% of the binding), and three were lower by 0.2 to 0.9 eV. 126 reactions' tops moved by 0.15 eV (13% of their mean distance from the gas's level): 12 were lower by 0.2 to 1.3 eV, and 14 higher by 0.2 to 1.0. So the fastest rate at 250 °C moved over a hundredfold on 17 of 75 faces. Both searches share their potentials and their rules for sites, and can miss the same path. These are calculated steps on ideal slabs, and no forecast of whether or where a film grows, even where the methods agree. A rule that we built on such steps called 22 of 50 published cases of selective deposition rightly (44%), where always saying “no selectivity” gets 25."], "members": [{"member": "amorphous Al₂O₃ with 7.2 OH per nm²", "r²SCAN+rVV10": -2.08, "rev-vdW-DF2": -1.88, "optB88-vdW": -2.21, "HSE06-D3(BJ)": -2.18}, {"member": "amorphous SiO₂ with 4.1 OH per nm²", "r²SCAN+rVV10": -2.3, "rev-vdW-DF2": -1.94, "optB88-vdW": -2.21, "HSE06-D3(BJ)": -2.32}, {"member": "bare Mo(110)", "note": "It's held by a transfer of charge, with no bond, and so this depends on its coverage.", "r²SCAN+rVV10": -2.66, "rev-vdW-DF2": -2.16, "optB88-vdW": -2.43}, {"member": "bare TiN(100)", "r²SCAN+rVV10": -4.45, "rev-vdW-DF2": -3.32, "optB88-vdW": -3.75}, {"member": "bare W(110)", "r²SCAN+rVV10": -6.12, "rev-vdW-DF2": -5.68, "optB88-vdW": -5.67}], "agreement": {"margin": 0.1, "all methods": {"on_each_member's_sign": {"agree": 5, "disagree": 0}, "on_each_pair's_order": {"agree": 9, "disagree": 0, "too_close_to_tell": 1}}, "rev-vdW-DF2 against r²SCAN+rVV10": {"on_each_member's_sign": {"agree": 5, "disagree": 0}, "on_each_pair's_order": {"agree": 9, "disagree": 0, "too_close_to_tell": 1}, "mean_difference": 0.526, "mean_absolute_difference_as_percent_of_the_mean_size": 14.9, "mean_absolute_difference_in_changes_between_members_as_percent_of_their_mean_size": 19.6}, "optB88-vdW against r²SCAN+rVV10": {"on_each_member's_sign": {"agree": 5, "disagree": 0}, "on_each_pair's_order": {"agree": 9, "disagree": 0, "too_close_to_tell": 1}, "mean_difference": 0.268, "mean_absolute_difference_as_percent_of_the_mean_size": 9.1, "mean_absolute_difference_in_changes_between_members_as_percent_of_their_mean_size": 19.7}, "HSE06-D3(BJ) against r²SCAN+rVV10": {"on_each_member's_sign": {"agree": 2, "disagree": 0}, "on_each_pair's_order": {"agree": 1, "disagree": 0}, "mean_difference": -0.06, "mean_absolute_difference_as_percent_of_the_mean_size": 2.7, "mean_absolute_difference_in_changes_between_members_as_percent_of_their_mean_size": 36.4}}}, {"quantity": "the energy of the fastest reaction's top on the full layer, from the reactants, in eV", "methods_and_checks": ["Plane-wave PAW DFT on slabs in the DFT code. Learned potentials proposed the structures, r²SCAN+rVV10 converged them, and any other method is a single point on those. Energies have no zero-point terms. Each member has the fastest of its searched reactions, by transition-state theory at 250 °C and 10 Pa, so the sort can change along the series. A product can fall back until its by-product leaves, or until a further step uses it up, which is assumed to take a second. An H atom that splits off an arriving molecule on a metal is assumed not to return. The layer is one packing in a small periodic cell, on an ideal slab, and a missing molecule repeats in every cell. A real layer has a range of gaps, and boundaries and dirt, and can spread aside to make room. A co-reactant can also change it, as by hydrolysing a silane's remaining ligands. So these numbers don't say whether a real film grows. No barrier in a layer has been checked against a measurement. Forty cases on layers were searched again, from another seed and with twice the effort. In r²SCAN+rVV10, 76 bound states moved by 0.06 eV on average (5% of the binding), and three were lower by 0.2 to 0.9 eV. 126 reactions' tops moved by 0.15 eV (13% of their mean distance from the gas's level): 12 were lower by 0.2 to 1.3 eV, and 14 higher by 0.2 to 1.0. So the fastest rate at 250 °C moved over a hundredfold on 17 of 75 faces. Both searches share their potentials and their rules for sites, and can miss the same path. These are calculated steps on ideal slabs, and no forecast of whether or where a film grows, even where the methods agree. A rule that we built on such steps called 22 of 50 published cases of selective deposition rightly (44%), where always saying “no selectivity” gets 25."], "members": [{"member": "amorphous Al₂O₃ with 7.2 OH per nm²", "note": "O–H* + MoCl₅ → O–MoCl₄* + HCl. Somewhere on its path other bonds changed too, or an inhibitor was pushed up.", "r²SCAN+rVV10": -1.48, "rev-vdW-DF2": -1.35, "optB88-vdW": -1.65, "HSE06-D3(BJ)": -1.6}, {"member": "amorphous SiO₂ with 4.1 OH per nm²", "note": "O–H* + MoCl₅ → O–MoCl₄* + HCl.", "r²SCAN+rVV10": -0.39, "rev-vdW-DF2": -0.18, "optB88-vdW": -0.38, "HSE06-D3(BJ)": -0.34}, {"member": "bare Mo(110)", "note": "MoCl₅ → MoCl₄* + Cl*. Its top is a constrained structure, and no saddle.", "r²SCAN+rVV10": -2.71, "rev-vdW-DF2": -1.87, "optB88-vdW": -2.14}, {"member": "bare TiN(100)", "note": "MoCl₅ → MoCl₄* + Cl*. It rises to its products."}, {"member": "bare W(110)", "note": "MoCl₅ → MoCl₄* + Cl*, where the product has changes beyond this equation (1 more Cl parted from the Mo). Somewhere on its path inhibitors have moved across the face, with no barrier calculated for that. Somewhere on its path other bonds changed too, or an inhibitor was pushed up.", "r²SCAN+rVV10": -6.02, "rev-vdW-DF2": -5.57, "optB88-vdW": -5.57}], "agreement": {"margin": 0.1, "all methods": {"on_each_member's_sign": {"agree": 4, "disagree": 0}, "on_each_pair's_order": {"agree": 6, "disagree": 0}}, "rev-vdW-DF2 against r²SCAN+rVV10": {"on_each_member's_sign": {"agree": 4, "disagree": 0}, "on_each_pair's_order": {"agree": 6, "disagree": 0}, "mean_difference": 0.407, "mean_absolute_difference_as_percent_of_the_mean_size": 15.4, "mean_absolute_difference_in_changes_between_members_as_percent_of_their_mean_size": 13.1}, "optB88-vdW against r²SCAN+rVV10": {"on_each_member's_sign": {"agree": 4, "disagree": 0}, "on_each_pair's_order": {"agree": 6, "disagree": 0}, "mean_difference": 0.215, "mean_absolute_difference_as_percent_of_the_mean_size": 11.3, "mean_absolute_difference_in_changes_between_members_as_percent_of_their_mean_size": 14.7}, "HSE06-D3(BJ) against r²SCAN+rVV10": {"on_each_member's_sign": {"agree": 2, "disagree": 0}, "on_each_pair's_order": {"agree": 1, "disagree": 0}, "mean_difference": -0.035, "mean_absolute_difference_as_percent_of_the_mean_size": 9.1, "mean_absolute_difference_in_changes_between_members_as_percent_of_their_mean_size": 15.6}}}, {"quantity": "the energy of the fastest reaction's top on the layer with one molecule missing, from the reactants, in eV", "methods_and_checks": ["Plane-wave PAW DFT on slabs in the DFT code. Learned potentials proposed the structures, r²SCAN+rVV10 converged them, and any other method is a single point on those. Energies have no zero-point terms. Each member has the fastest of its searched reactions, by transition-state theory at 250 °C and 10 Pa, so the sort can change along the series. A product can fall back until its by-product leaves, or until a further step uses it up, which is assumed to take a second. An H atom that splits off an arriving molecule on a metal is assumed not to return. The layer is one packing in a small periodic cell, on an ideal slab, and a missing molecule repeats in every cell. A real layer has a range of gaps, and boundaries and dirt, and can spread aside to make room. A co-reactant can also change it, as by hydrolysing a silane's remaining ligands. So these numbers don't say whether a real film grows. No barrier in a layer has been checked against a measurement. Forty cases on layers were searched again, from another seed and with twice the effort. In r²SCAN+rVV10, 76 bound states moved by 0.06 eV on average (5% of the binding), and three were lower by 0.2 to 0.9 eV. 126 reactions' tops moved by 0.15 eV (13% of their mean distance from the gas's level): 12 were lower by 0.2 to 1.3 eV, and 14 higher by 0.2 to 1.0. So the fastest rate at 250 °C moved over a hundredfold on 17 of 75 faces. Both searches share their potentials and their rules for sites, and can miss the same path. These are calculated steps on ideal slabs, and no forecast of whether or where a film grows, even where the methods agree. A rule that we built on such steps called 22 of 50 published cases of selective deposition rightly (44%), where always saying “no selectivity” gets 25."], "members": [{"member": "bare Mo(110)", "note": "No further reaction was searched, since in the learned potential the precursor reacts freely with the face itself. The products of scission of its Mo–Cl bond didn't keep their bonds as DFT relaxed them."}, {"member": "bare TiN(100)", "note": "MoCl₅ → MoCl₄* + Cl*.", "r²SCAN+rVV10": -5.86, "rev-vdW-DF2": -5.0, "optB88-vdW": -5.33}, {"member": "bare W(110)", "note": "MoCl₅ → MoCl₄* + Cl*. Its top is a constrained structure, and no saddle.", "r²SCAN+rVV10": -6.86, "rev-vdW-DF2": -6.28, "optB88-vdW": -6.18}], "agreement": {"margin": 0.1, "all methods": {"on_each_member's_sign": {"agree": 2, "disagree": 0}, "on_each_pair's_order": {"agree": 1, "disagree": 0}}, "rev-vdW-DF2 against r²SCAN+rVV10": {"on_each_member's_sign": {"agree": 2, "disagree": 0}, "on_each_pair's_order": {"agree": 1, "disagree": 0}, "mean_difference": 0.72, "mean_absolute_difference_as_percent_of_the_mean_size": 11.3, "mean_absolute_difference_in_changes_between_members_as_percent_of_their_mean_size": 28.0}, "optB88-vdW against r²SCAN+rVV10": {"on_each_member's_sign": {"agree": 2, "disagree": 0}, "on_each_pair's_order": {"agree": 1, "disagree": 0}, "mean_difference": 0.605, "mean_absolute_difference_as_percent_of_the_mean_size": 9.5, "mean_absolute_difference_in_changes_between_members_as_percent_of_their_mean_size": 15.0}}}]}